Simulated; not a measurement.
{"formula": "Ra4PbO5", "space_group": "I4", "property": "orbital make-up of the electronic states", "method": {"name": "r²SCAN, with Löwdin's projections of the states", "program": "our DFT code", "known_error": "In our tests on 61 crystals, our DFT code and VASP agreed within 0.05 eV on a centre and 1 point on a share nine times in ten, but another choice of orbitals often changes a share by 10 to 60% of itself, and typically moves a centre by 0.1 eV, or by 0.3 for an early metal's d and 0.7 for a metal's p."}, "notes": ["Our DFT code projects the states on free atoms' orbitals, made orthogonal by Löwdin's method, and our own script averages over energy, so counts and shares are approximate.", "A shell's centre is the mean energy of the middle 80% of its filled states, over all its element's atoms, and its marks are the means around their 10% and 90% points. Its count includes its share of the bonds, so a formally empty shell has one too.", "What a shell has below the lowest energy that is counted, as in the 2s bands of N, O and F, is left out, so its count can be short.", "Energies are from the valence-band top, and states are counted down to −12 eV, or −17 for Pb 6s. A shell may have gaps between its marks, so its centre is a mean and needn't be a level. Weight in a distant band can pull a mark far out, and the centre too.", "The shares of the highest filled and the lowest empty state are means over any states that are degenerate with them. Those within 0.3 eV can differ, since a flatter band nearby can outweigh that state.", "The rest of the states lies in shells that aren't named, such as most elements' outer s, or in no orbital, as between the atoms. Most metals' empty p shells aren't projected on, so their neighbours' counts and shares take in part of that weight.", "The empty d shell of Ra is projected on for the shares, and not for the counts.", "The d shell of Ra is wide enough to take in part of the neighbours' states, so its weight in the filled states can be too high.", "These states are calculated without spin–orbit coupling, which would split Pb 6p.", "The remaining notes are on the crystal's structure and ground state.", "Nearly all the compounds of Ra from which the hull is built are copies of like elements' compounds, so a missing competing phase is likelier than usual.", "The gap in r²SCAN is typically 20 to 30% too narrow, by our tests."], "caution": "The crystal's structure or ground state is in some doubt; see the notes after the results.", "structure": {"cell": {"a": 8.811, "c": 5.767}, "sites": [["Ra", "8c", 0.1047, 0.2969, 0], ["Pb", "2a", 0, 0, 0.4949], ["O", "2a", 0, 0, 0.1241], ["O", "8c", 0.0941, 0.2979, 0.4991]], "relaxed_in": "r²SCAN", "starting_structure": "a guess, made by putting other elements into another crystal's structure, with its cell estimated from like compounds, by learned potentials and a fit to DFT's volumes"}, "values": {"filled_shells": {"Pb 6s": {"electrons_per_atom": 1.8, "centre_eV": -6.55, "lower_mark_eV": -7.3, "upper_mark_eV": -1.6}, "Pb 6p": {"electrons_per_atom": 1.4, "centre_eV": -2.11, "lower_mark_eV": -4.2, "upper_mark_eV": -0.8}, "O 2p": {"electrons_per_atom": 5.3, "centre_eV": -1.27, "lower_mark_eV": -2.9, "upper_mark_eV": -0.4}}, "shares_within_0.3_eV_of_the_valence_band_top_percent": {"O 2p": 77, "Pb 6s": 9, "Ra 6d": 5, "Pb 6p": 3, "the rest": 6}, "shares_within_0.3_eV_of_the_conduction_band_bottom_percent": {"Ra 6d": 83, "O 2p": 6, "Pb 6p": 4, "the rest": 6}, "shares_of_the_highest_filled_state_percent": {"O 2p": 74, "Pb 6s": 13, "Pb 6p": 6, "Ra 6d": 3, "the rest": 5}, "shares_of_the_lowest_empty_state_percent": {"Ra 6d": 84, "O 2p": 5, "Pb 6p": 4, "the rest": 6}}, "ground_state": {"method": "r²SCAN", "program": "our DFT code", "energy_above_hull_meV_per_atom": 32, "magnetic_order": "none"}, "notes_on_the_results": {"notes": ["The remaining notes are on the crystal's structure and ground state.", "The crystal's relaxation moved far from the starting structure."]}, "run_times": {"this_property": ["Our DFT code, r²SCAN single point with density of states, 2 runs (10 atoms, 5×5×5 k-mesh, 12×12×12 k-mesh for the density of states): 99 s to 3.6 min each on 16 vCPUs (Intel Xeon).", "Of these, the runs added for the analysis of the shells (methods run: r²SCAN) used 58 vCPU-minutes.", "Of these, the runs added for the analysis of the band edges (methods run: r²SCAN) used 26 vCPU-minutes.", "A calculation may also rest on runs that weren't added for it."]}}